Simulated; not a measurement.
{"formula": "RaIn2Po4", "space_group": "I422", "property": "band gap", "method": {"name": "HSE06, without phonons or spin–orbit coupling, but for the values that name the coupling", "program": "dft", "known_error": "We have no test against measurement on compounds of Po or At, and in our tests on 56 of Tl, Pb or Bi, HSE06 without spin–orbit coupling missed the measured gap by 0.5 eV on average, and was usually too wide."}, "notes": ["The change that spin–orbit coupling makes to the gap is from HSE06 made self-consistent with it.", "The gap with the coupling is the one to compare with measurement.", "In our tests on 16 gaps under 4 eV, HSE06 with the coupling was 0.2 eV narrower than measured on average, and it can be 1 eV narrower in an ionic crystal.", "Coordinates of k are in the reciprocal axes of the conventional cell.", "The remaining notes are on the crystal's structure and ground state.", "Nearly all the compounds of Po and Ra from which the hull is built are copies of like elements' compounds, so a missing competing phase is likelier than usual."], "caution": "The crystal's structure or ground state is in some doubt; see the notes after the results.", "values": {"band_gap_eV": 0.84, "gap_type": "indirect", "valence_top_at": "Γ", "conduction_bottom_at": "zone-boundary point k = (1, 0, 0)", "least_direct_gap_eV": 1.42, "least_direct_gap_at": "Γ", "band_gap_with_spin_orbit_eV": 0.23, "least_direct_gap_with_spin_orbit_eV": 0.75}, "structure": {"cell": {"a": 8.917, "c": 7.254}, "sites": [["Ra", "2a", 0, 0, 0], ["In", "4c", 0, 0.5, 0], ["Po", "8j", 0.3193, 0.8193, 0.25]], "relaxed_in": "r²SCAN+rVV10", "starting_structure": "a guess, made by putting other elements into another crystal's structure, with its cell estimated from like compounds, by learned potentials and a fit to DFT's volumes"}, "ground_state": {"method": "r²SCAN+rVV10", "program": "dft", "energy_above_hull_meV_per_atom": 9, "band_gap_eV": 0.58, "band_gap_with_spin_orbit_eV": 0.0, "magnetic_order": "none"}, "notes_on_the_results": {"notes": ["The remaining notes are on the crystal's structure and ground state.", "The crystal lies 9 meV per atom above another structure of this formula, one built by analogy with a form of BaAl₂Te₄, in space group P4/nbm."]}, "run_times": {"this_property": ["HSE06 single point with band energies (7 atoms, 45 k-points, bands at 4 k-points): 33 s on 32 vCPUs (Intel Xeon).", "HSE06+SOC single point with band energies, 2 runs (7 atoms, 45 k-points): 5.6 min (bands at 1 k-point) and 11 min (bands at 3 k-points) on 32 vCPUs.", "Together these used 9.0 vCPU-hours."]}}